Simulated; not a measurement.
{"material": "F-43m GaN(110) on F-43m GaAs(110)", "family": "junctions of semiconductors and insulators", "design": {"substrate": "GaAs", "film": "GaN F-43m", "fit": 1}, "method": "One abrupt interface between two stoichiometric slabs in vacuum, at 0 K, with the film strained to the substrate. Each crystal was relaxed beforehand in r²SCAN+rVV10 in VASP. The learned potential PET-MAD ranked its faces and endings, and with D3 chose the arrangement, and but for a ferromagnet set the film's thinning and inner displacements and each slab's far face, which DFT holds as they are. r²SCAN+rVV10 in our DFT code (PAW, 480 eV, dipole correction) relaxed up to 6 Å on each side of the interface, and the same atoms of each slab alone, for up to three pairs of endings. The values are those of the pair with the highest work of separation less what its two cuts cost in the potential. Band edges are those of the unstrained bulk crystals in HSE06, plus any spin–orbit shift from r²SCAN in VASP, lined up by the atoms' potentials in each slab's middle, and followed to the interface along any field there.", "check_against_measurements": {"summary": "The valence offsets were compared with published measurements on 103 pairs, whatever face was measured, and the conduction offsets on 40, many of them derived from measured gaps. They were 0.91 and 0.93 eV off (root mean square). Half of the valence offsets were within 0.38 eV, but 19 missed by over 1 eV, and the worst by 3.9 eV. Sorted afterwards, those with a face that is said to be made neutral by a partly filled plane, or with a warning of a field, did no better than predicting no change, and those with a gap of over 6 eV were about 1.2 eV off. The work and the dipole are unchecked. About a fifth of the library was added after this comparison: most of its magnets, ordered alloys and semimetals, every crystal of over 24 atoms, and those with Pr, Nd or a noble gas.", "properties": {"valence offset": {"bar": "missed, with a mean error in a change of 0.92 eV, against a bar of 0.35 and 1.76 for predicting no change", "least_change_taken_as_resolved": "0.95 eV"}, "conduction offset": {"bar": "missed, with a mean error in a change of 0.70 eV, against a bar of 0.35 and 1.42 for predicting no change", "least_change_taken_as_resolved": "0.95 eV"}}}, "known_limit": "Our DFT code often warns that a k-mesh, which is shifted off Γ, lacks the crystal's symmetry. For 107 bulk crystals with that warning, the HSE06 gaps were within 0.1 eV of VASP's. Its effect on the slabs is untested.", "warnings": ["Nothing tests whether the two crystals would react, or whether this interface could be grown. Other faces, endings or oxygen contents can give very different values."], "caution": "Some of these results are doubtful; see the notes after them.", "substrate": {"formula": "GaAs", "space_group": "F-43m", "lattice_lengths_A": [5.65, 5.65, 5.65], "face": "(110)", "cells_in_the_ending": 1, "outer_planes_before_relaxing": "GaAs, GaAs at 2.0 Å", "hse06_gap_eV": 1.31, "spin_orbit_coupling_included": true, "bare_ionisation_energy_eV": 5.17, "bare_electron_affinity_eV": 3.86}, "film": {"formula": "GaN", "space_group": "F-43m", "lattice_lengths_A": [4.497, 4.497, 4.497], "face": "(110)", "cells_in_the_ending": 1, "outer_planes_before_relaxing": "GaN, GaN at 1.6 Å", "hse06_gap_eV": 3.0, "spin_orbit_coupling_included": true, "bare_ionisation_energy_eV": 6.69, "bare_electron_affinity_eV": 3.69}, "fit": "3 cells of GaN(110) on 2 of GaAs(110), with [1-1-2] along [001], in 45.1 Å² and 120 atoms; the film is strained by +2.6% and +2.6% in the plane and −1.1% along its normal", "values": {"valence_offset_eV": -1.76, "conduction_offset_eV": -0.06, "work_of_separation_J_per_m2": 1.39, "shortest_distance_across_A": 1.94, "interface_dipole_eV": -0.24, "alignment": "between types I and II, as the two conduction edges are nearly level"}, "standard_errors": {}, "definitions": {"valence_offset_eV": "The film's valence edge less the substrate's.", "conduction_offset_eV": "The film's conduction edge less the substrate's.", "work_of_separation_J_per_m2": "The energy to part the interface into two relaxed slabs, with the film still strained.", "shortest_distance_across_A": "The shortest distance between an atom of the substrate and one of the film.", "interface_dipole_eV": "How far joining raises the film's levels against the substrate's, from where a common vacuum level puts them."}, "search": ["the learned potential PET-MAD, with D3's dispersion, relaxed 32 placings, and has a work of separation of 1.29 J/m² for this one", "GaAs ends, before relaxing and in one cell of its face, in GaAs, GaAs at 2.0 Å", "GaN ends, before relaxing and in one cell of its face, in GaN, GaN at 1.6 Å"], "other_endings": [], "bonding": "shortest distance across 1.94 Å (N–Ga, the film's atom first); contacts within 1.17 times their covalent radii and 0.7 Å of both atoms' shortest: N–Ga 4.4 per nm² at 1.94–2.08 Å, N–As 2.2 per nm² at 1.97 Å, Ga–As 2.2 per nm² at 2.38 Å, Ga–Ga 2.2 per nm² at 2.52 Å", "structure": {"cell_A": [[0.0, 5.65, 0.0], [-7.99, 0.0, 0.0], [0.0, 0.0, 56.0]], "symbols": "Ga As Ga As Ga As Ga As Ga As Ga As Ga As Ga As Ga As Ga As Ga As Ga As Ga As Ga As Ga As Ga As Ga As Ga As Ga As Ga As Ga As Ga As Ga As Ga As Ga N Ga N Ga N Ga N Ga N Ga N Ga N Ga N Ga N Ga N Ga N Ga N Ga N Ga N Ga N Ga N Ga N Ga N Ga N Ga N Ga N Ga N Ga N Ga N Ga N Ga N Ga N Ga N Ga N Ga N Ga N Ga N Ga N Ga N Ga N Ga N", "substrate_atoms": 48, "positions_from_the_learned_potential_A": [[-2.0, 2.42, 8.1], [-4.0, 1.23, 7.43], [-4.0, 0.01, 9.58], [-2.0, 4.25, 9.68], [-2.0, 2.81, 11.68], [-4.0, 1.39, 11.65], [-3.99, 0.0, 13.66], [-2.0, 4.24, 13.66], [-2.0, 2.82, 15.66], [-3.99, 1.41, 15.66], [-3.99, 0.0, 17.65], [-2.0, 4.24, 17.65], [-2.0, 2.82, 19.65], [-3.99, 1.41, 19.65], [-3.99, 0.0, 21.65], [-2.0, 4.24, 21.65], [-2.0, 2.82, 23.65], [-3.99, 1.41, 23.65], [-4.01, 5.61, 25.65], [-1.96, 4.25, 25.67], [-1.99, 2.73, 27.58], [-4.01, 1.46, 27.57], [-4.26, 0.8, 29.91], [-1.49, 3.18, 29.96], [-6.0, 2.42, 8.1], [-0.01, 1.23, 7.43], [-0.0, 0.01, 9.58], [-6.0, 4.25, 9.68], [-5.99, 2.81, 11.68], [-0.0, 1.39, 11.65], [-7.99, 0.0, 13.66], [-5.99, 4.24, 13.66], [-5.99, 2.82, 15.66], [0.0, 1.41, 15.66], [0.0, 0.0, 17.65], [-5.99, 4.24, 17.65], [-5.99, 2.82, 19.65], [-7.99, 1.41, 19.65], [-7.99, 0.0, 21.65], [-5.99, 4.24, 21.65], [-5.99, 2.82, 23.65], [0.0, 1.41, 23.65], [-7.99, 0.05, 25.67], [-6.04, 4.25, 25.58], [-5.97, 2.83, 27.53], [-7.96, 1.31, 27.76], [-7.94, 5.12, 29.64], [-5.67, 4.48, 29.3], [-7.31, 4.54, 48.36], [-0.15, 2.9, 48.57], [-7.43, 1.89, 47.08], [-0.14, 0.05, 47.04], [-7.44, 4.72, 45.44], [-5.46, 4.74, 45.46], [-7.45, 1.9, 43.9], [-0.14, 0.04, 43.9], [-7.45, 4.73, 42.32], [-5.46, 4.74, 42.32], [-2.12, 0.02, 40.75], [-0.14, 0.04, 40.75], [-7.45, 4.73, 39.18], [-0.14, 2.86, 39.18], [-7.45, 1.9, 37.61], [-0.14, 0.04, 37.61], [-7.44, 4.73, 36.04], [-5.46, 4.74, 36.03], [-7.44, 1.91, 34.5], [-0.12, 0.05, 34.46], [-7.46, 4.76, 32.87], [-5.45, 4.69, 32.86], [-7.46, 1.93, 31.38], [-0.28, 0.18, 31.39], [-1.98, 2.66, 48.36], [-2.82, 1.01, 48.57], [-2.11, 0.0, 47.08], [-2.8, 3.81, 47.04], [-2.11, 2.84, 45.44], [-0.13, 2.85, 45.46], [-2.12, 0.02, 43.9], [-2.8, 3.8, 43.9], [-2.12, 2.85, 42.32], [-0.14, 2.86, 42.32], [-4.78, 3.79, 40.75], [-2.8, 3.8, 40.75], [-2.12, 2.85, 39.18], [-2.8, 0.98, 39.18], [-2.12, 0.02, 37.61], [-2.8, 3.8, 37.61], [-2.12, 2.84, 36.06], [-0.14, 2.87, 36.04], [-2.11, 0.02, 34.5], [-2.8, 3.81, 34.48], [-2.1, 2.83, 32.96], [-0.11, 2.9, 32.92], [-2.3, 0.14, 31.32], [-2.71, 3.79, 31.36], [-4.65, 0.78, 48.36], [-5.48, 4.78, 48.57], [-4.77, 3.77, 47.08], [-5.47, 1.93, 47.04], [-4.78, 0.95, 45.44], [-2.79, 0.97, 45.46], [-4.78, 3.79, 43.9], [-5.46, 1.92, 43.9], [-4.78, 0.96, 42.32], [-2.8, 0.98, 42.32], [-7.45, 1.9, 40.75], [-5.46, 1.92, 40.75], [-4.78, 0.96, 39.18], [-5.46, 4.74, 39.18], [-4.78, 3.79, 37.61], [-5.46, 1.92, 37.61], [-4.78, 0.95, 36.05], [-2.8, 0.98, 36.05], [-4.78, 3.77, 34.48], [-5.47, 1.9, 34.47], [-4.8, 0.91, 32.93], [-2.83, 1.01, 32.98], [-4.75, 3.63, 31.33], [-5.46, 1.79, 31.28]], "relaxed_positions_A": [[-2.0, 2.42, 8.1], [-4.0, 1.23, 7.43], [-4.0, 0.01, 9.58], [-2.0, 4.25, 9.68], [-2.0, 2.81, 11.68], [-4.0, 1.39, 11.65], [-3.99, 0.0, 13.66], [-2.0, 4.24, 13.66], [-2.0, 2.82, 15.66], [-3.99, 1.41, 15.66], [-3.99, 0.0, 17.65], [-2.0, 4.24, 17.65], [-2.0, 2.82, 19.65], [-3.99, 1.41, 19.65], [-3.99, 0.0, 21.65], [-2.0, 4.24, 21.65], [-2.0, 2.82, 23.65], [-3.99, 1.41, 23.65], [-4.01, 5.6, 25.65], [-1.97, 4.25, 25.67], [-1.99, 2.71, 27.57], [-4.02, 1.47, 27.56], [-4.26, 0.8, 29.9], [-1.49, 3.19, 29.95], [-6.0, 2.42, 8.1], [-0.01, 1.23, 7.43], [-0.0, 0.01, 9.58], [-6.0, 4.25, 9.68], [-5.99, 2.81, 11.68], [-0.0, 1.39, 11.65], [-7.99, 0.0, 13.66], [-5.99, 4.24, 13.66], [-5.99, 2.82, 15.66], [0.0, 1.41, 15.66], [0.0, 0.0, 17.65], [-5.99, 4.24, 17.65], [-5.99, 2.82, 19.65], [-7.99, 1.41, 19.65], [-7.99, 0.0, 21.65], [-5.99, 4.24, 21.65], [-5.99, 2.82, 23.65], [0.0, 1.41, 23.65], [-8.0, 0.05, 25.66], [-6.05, 4.25, 25.58], [-5.98, 2.84, 27.54], [-7.96, 1.31, 27.76], [-7.95, 5.13, 29.62], [-5.67, 4.48, 29.32], [-7.3, 4.54, 48.37], [-0.14, 2.9, 48.59], [-7.42, 1.88, 47.09], [-0.13, 0.04, 47.06], [-7.43, 4.72, 45.45], [-5.45, 4.73, 45.48], [-7.44, 1.9, 43.91], [-0.13, 0.03, 43.91], [-7.44, 4.73, 42.34], [-5.45, 4.74, 42.34], [-2.11, 0.02, 40.76], [-0.13, 0.03, 40.76], [-7.44, 4.73, 39.19], [-0.13, 2.86, 39.19], [-7.44, 1.9, 37.62], [-0.13, 0.03, 37.62], [-7.44, 4.73, 36.05], [-5.45, 4.74, 36.04], [-7.43, 1.91, 34.5], [-0.12, 0.05, 34.48], [-7.45, 4.76, 32.87], [-5.44, 4.68, 32.88], [-7.46, 1.93, 31.38], [-0.28, 0.18, 31.4], [-1.97, 2.66, 48.37], [-2.81, 1.01, 48.59], [-2.1, 0.0, 47.09], [-2.79, 3.81, 47.06], [-2.1, 2.83, 45.45], [-0.12, 2.85, 45.48], [-2.11, 0.02, 43.91], [-2.79, 3.8, 43.91], [-2.11, 2.84, 42.34], [-0.13, 2.86, 42.34], [-4.77, 3.78, 40.76], [-2.79, 3.8, 40.76], [-2.11, 2.84, 39.19], [-2.79, 0.98, 39.19], [-2.11, 0.02, 37.62], [-2.79, 3.8, 37.62], [-2.11, 2.84, 36.06], [-0.13, 2.87, 36.06], [-2.1, 0.02, 34.5], [-2.79, 3.81, 34.5], [-2.09, 2.84, 32.97], [-0.1, 2.9, 32.94], [-2.3, 0.14, 31.34], [-2.71, 3.8, 31.38], [-4.64, 0.77, 48.37], [-5.47, 4.78, 48.59], [-4.76, 3.77, 47.09], [-5.46, 1.93, 47.06], [-4.77, 0.95, 45.45], [-2.78, 0.97, 45.48], [-4.77, 3.78, 43.91], [-5.45, 1.92, 43.91], [-4.77, 0.96, 42.34], [-2.79, 0.98, 42.34], [-7.44, 1.9, 40.76], [-5.45, 1.92, 40.76], [-4.77, 0.96, 39.19], [-5.45, 4.74, 39.19], [-4.77, 3.78, 37.62], [-5.45, 1.92, 37.62], [-4.77, 0.95, 36.06], [-2.79, 0.98, 36.07], [-4.78, 3.76, 34.48], [-5.46, 1.9, 34.49], [-4.8, 0.91, 32.93], [-2.83, 1.02, 33.01], [-4.75, 3.62, 31.33], [-5.45, 1.79, 31.3]], "largest_force_eV_per_A": 0.044}, "notes_on_the_results": {"warnings": ["The interface has rearranged, moving an atom of As in GaAs by 1.2 Å. The work includes that, and another search could end elsewhere."]}, "run_times": ["structure search with the learned potential PET-MAD and D3 (120 atoms): 273 s on 16 vCPUs (AMD EPYC).", "r²SCAN+rVV10 potentials and edges of a bulk crystal in our DFT code, 2 runs (2 atoms): 6 to 9 s each on 16 vCPUs (AMD EPYC, Intel Xeon).", "HSE06 band edges of a bulk crystal in our DFT code, 2 runs (2 atoms): 4 to 11 s each on 16 vCPUs (AMD EPYC, Intel Xeon).", "r²SCAN+rVV10 relaxation of a slab in our DFT code, 3 runs (48 to 120 atoms): 25 to 315 s each on 16 vCPUs (AMD EPYC).", "r²SCAN+rVV10 single point of a slab in our DFT code, 3 runs (48 to 120 atoms): 32 to 208 s each on 16 vCPUs (AMD EPYC)."]}